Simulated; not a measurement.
{"material": "Fm-3m K₂PtCl₆(111) on P-3m1 La₂O₃(0001)", "family": "junctions of semiconductors and insulators", "design": {"substrate": "La2O3", "film": "K2PtCl6", "fit": 1}, "method": "One abrupt interface between two stoichiometric slabs in vacuum, at 0 K, with the film strained to the substrate. Indices are on the axes of each space group's standard setting. Each crystal was relaxed beforehand in r²SCAN+rVV10 in VASP. The learned potential PET-MAD ranked its faces and endings, and with D3 chose the arrangement, and but for magnetic metals and some other magnets set the film's thinning and inner displacements and each slab's far face, which DFT holds as they are. r²SCAN+rVV10 in our DFT code (PAW, 480 eV, dipole correction) relaxed up to 6 Å on each side of the interface, and the same atoms of each slab alone, for up to three pairs of endings. The values are those of the pair with the highest work of separation less the cost of its two cuts, which is the potential's less what the bare slabs gain in DFT. Band edges are those of the unstrained bulk crystals in HSE06, plus any spin–orbit shift from r²SCAN in VASP, lined up by the atoms' potentials in each slab's middle, and followed to the interface along any field there.", "check_against_measurements": {"summary": "The valence offsets were compared with published measurements on 103 pairs, whatever face was measured, and the conduction offsets on 40, many of them derived from measured gaps. They were 0.91 and 0.93 eV off (root mean square). Half of the valence offsets were within 0.38 eV, but 19 missed by over 1 eV, and the worst by 3.9 eV. Sorted afterwards, those with a face that is said to be made neutral by a partly filled plane, or with a warning of a field, did no better than predicting no change, and those with a gap of over 6 eV were about 1.2 eV off. The work and the dipole are unchecked. About a fifth of the library was added after this comparison: most of its magnets, ordered alloys and semimetals, every crystal of over 24 atoms, and those with Pr, Nd or a noble gas.", "properties": {"valence offset": {"bar": "missed, with a mean error in a change of 0.92 eV, against a bar of 0.35 and 1.76 for predicting no change", "least_change_taken_as_resolved": "0.95 eV"}, "conduction offset": {"bar": "missed, with a mean error in a change of 0.70 eV, against a bar of 0.35 and 1.42 for predicting no change", "least_change_taken_as_resolved": "0.95 eV"}}}, "known_limit": "Our DFT code often warns that a k-mesh, which is shifted off Γ, lacks the crystal's symmetry. For 107 bulk crystals with that warning, the HSE06 gaps were within 0.1 eV of VASP's. Its effect on the slabs is untested.", "warnings": ["Nothing tests how far the two crystals would react in time, or whether this interface could be grown. Other faces, endings or oxygen contents can give very different values."], "substrate": {"formula": "La2O3", "space_group": "P-3m1", "lattice_lengths_A": [3.924, 3.924, 6.077], "face": "(0001)", "cells_in_the_ending": 1, "outer_planes_before_relaxing": "O, La at 0.7 Å, O at 2.1 Å", "on_the_relaxed_bare_face": "each element's outermost atom lies at a depth of 0.0 Å for O and 0.6 Å for La", "hse06_gap_eV": 5.27, "r2scan_rvv10_gap_without_spin_orbit_coupling_eV": 4.18, "spin_orbit_coupling_included": true, "bare_ionisation_energy_eV": 6.37, "bare_electron_affinity_eV": 1.09}, "film": {"formula": "K2PtCl6", "space_group": "Fm-3m", "lattice_lengths_A": [9.662, 9.662, 9.662], "face": "(111)", "cells_in_the_ending": 1, "outer_planes_before_relaxing": "KCl₃, Pt at 1.4 Å, KCl₃ at 2.8 Å", "on_the_relaxed_bare_face": "each element's outermost atom lies at a depth of 0.0 Å for Cl, 0.2 Å for K and 1.3 Å for Pt", "note": "The lattice lengths are the unstrained crystal's, and the bare levels the strained film's.", "hse06_gap_eV": 2.92, "r2scan_rvv10_gap_without_spin_orbit_coupling_eV": 1.95, "spin_orbit_coupling_included": true, "bare_ionisation_energy_eV": 7.48, "bare_electron_affinity_eV": 4.56}, "fit": "1 cell of K₂PtCl₆(111) on 3 of La₂O₃(0001), with [1-10] along [1-100], in 40.0 Å² and 81 atoms; the film is strained by −0.5% and −0.5% in the plane and +0.5% along its normal", "values": {"valence_offset_eV": -1.51, "conduction_offset_eV": -3.85, "work_of_separation_J_per_m2": 0.56, "shortest_distance_across_A": 2.57, "interface_dipole_eV": -0.39, "alignment": "staggered (type II), with the lower conduction edge in K₂PtCl₆ and the higher valence edge in La₂O₃"}, "standard_errors": {}, "definitions": {"valence_offset_eV": "The film's valence edge less the substrate's.", "conduction_offset_eV": "The film's conduction edge less the substrate's.", "work_of_separation_J_per_m2": "The energy to part the interface into two relaxed slabs, with the film still strained.", "shortest_distance_across_A": "The shortest distance between an atom of the substrate and one of the film.", "interface_dipole_eV": "How far joining raises the film's levels against the substrate's, from where a common vacuum level puts them."}, "search": ["the learned potential PET-MAD, with D3's dispersion, relaxed 32 placings, and has a work of separation of 0.87 J/m² for this one", "La₂O₃ ends, before relaxing and in one cell of its face, in O, La at 0.7 Å, O at 2.1 Å", "K₂PtCl₆ ends, before relaxing and in one cell of its face, in KCl₃, Pt at 1.4 Å, KCl₃ at 2.8 Å"], "other_endings": [], "bonding": "shortest distance across 2.57 Å (K–O, the film's atom first); contacts within 1.17 times their covalent radii and 0.7 Å of both atoms' shortest: K–O 2.5 per nm² at 2.57 Å, Cl–La 7.5 per nm² at 3.24 Å", "structure": {"cell_A": [[0.0, 6.797, 0.0], [-5.886, -3.398, 0.0], [0.0, 0.0, 51.84]], "symbols": "O La O La O O La O La O O La O La O O La O La O O La O La O O La O La O O La O La O O La O La O O La O La O K Cl Cl Cl Pt Cl Cl Cl K K Cl Cl Cl Pt Cl Cl Cl K K Cl Cl Cl Pt Cl Cl Cl K K Cl Cl Cl Pt Cl Cl Cl K", "substrate_atoms": 45, "positions_from_the_learned_potential_A": [[-3.93, 2.26, 6.69], [-1.96, 1.13, 7.32], [-3.92, 0.01, 8.86], [-3.93, 2.26, 10.35], [-1.96, 1.13, 11.02], [-3.92, 2.27, 12.79], [-1.96, 1.13, 13.45], [-3.92, 0.0, 14.94], [-3.92, 2.27, 16.43], [-1.96, 1.13, 17.09], [-4.02, 2.27, 18.84], [-1.97, 1.13, 19.54], [-3.55, -0.09, 21.02], [-3.84, 2.27, 22.57], [-1.96, 1.13, 23.42], [-0.0, 2.26, 6.69], [-3.93, 4.53, 7.32], [-5.88, -3.39, 8.86], [-0.0, 2.26, 10.35], [-3.92, 4.53, 11.02], [-0.0, 2.27, 12.79], [-3.92, -2.27, 13.45], [0.0, 0.0, 14.94], [-0.0, 2.27, 16.43], [-3.92, -2.27, 17.09], [-5.84, -1.06, 18.85], [-3.93, 4.53, 19.57], [-0.12, 0.37, 21.01], [-0.04, 2.19, 22.56], [-3.92, -2.27, 23.04], [-1.96, 5.66, 6.69], [-0.0, 4.53, 7.32], [-1.96, 3.4, 8.86], [-1.96, 5.66, 10.35], [-5.88, 1.13, 11.02], [-1.96, 5.66, 12.79], [-0.0, 4.53, 13.45], [-1.96, 3.4, 14.94], [-1.96, 5.66, 16.43], [-0.0, 4.53, 17.09], [-1.92, 5.58, 18.84], [-0.0, 4.53, 19.6], [-2.23, 3.11, 21.02], [-2.01, -1.06, 22.57], [-0.0, 4.53, 22.22], [-3.93, 4.51, 44.94], [-0.95, 6.17, 45.14], [-0.97, 2.86, 45.14], [-3.98, 1.1, 45.15], [-0.0, 4.51, 43.81], [-4.95, -0.53, 42.43], [-4.93, 2.74, 42.43], [-1.89, 4.52, 42.43], [-1.96, 1.11, 42.35], [-0.0, 4.51, 39.57], [-2.9, 2.76, 39.51], [-2.92, -0.53, 39.51], [-0.07, 1.1, 39.51], [-1.97, 1.11, 38.16], [-1.02, -0.54, 36.82], [-1.01, 2.75, 36.82], [-3.86, 1.12, 36.82], [-3.93, 4.51, 36.76], [-1.97, 1.11, 33.96], [-4.87, -0.64, 33.9], [-4.88, 2.87, 33.9], [-2.03, 4.5, 33.9], [-3.93, 4.51, 32.56], [-2.99, 2.86, 31.21], [-2.97, -0.65, 31.21], [-5.83, -2.28, 31.21], [-0.0, 4.51, 31.15], [-3.93, 4.52, 28.6], [-1.01, 6.08, 28.24], [-0.85, 2.87, 28.24], [-4.03, 1.21, 28.24], [-0.0, 4.53, 26.82], [-4.82, -0.47, 25.44], [-5.04, 2.86, 25.45], [-1.93, 4.41, 25.45], [-1.97, 1.12, 26.01]], "relaxed_positions_A": [[-3.93, 2.26, 6.69], [-1.96, 1.13, 7.32], [-3.92, 0.01, 8.86], [-3.93, 2.26, 10.35], [-1.96, 1.13, 11.02], [-3.92, 2.27, 12.79], [-1.96, 1.13, 13.45], [-3.92, 0.0, 14.94], [-3.92, 2.27, 16.43], [-1.96, 1.13, 17.09], [-3.98, 2.25, 18.88], [-1.96, 1.13, 19.52], [-3.7, -0.09, 21.03], [-3.87, 2.28, 22.52], [-1.96, 1.13, 23.36], [-0.0, 2.26, 6.69], [-3.93, 4.53, 7.32], [-5.88, -3.39, 8.86], [-0.0, 2.26, 10.35], [-3.92, 4.53, 11.02], [0.0, 2.27, 12.79], [-3.92, -2.27, 13.45], [0.0, 0.0, 14.94], [0.0, 2.27, 16.43], [-3.92, -2.27, 17.09], [-5.88, -1.08, 18.88], [-3.92, 4.53, 19.53], [-0.03, 0.24, 21.03], [-0.01, 2.21, 22.52], [-3.92, -2.27, 23.22], [-1.96, 5.66, 6.69], [-0.0, 4.53, 7.32], [-1.96, 3.4, 8.86], [-1.96, 5.66, 10.35], [-5.88, 1.13, 11.02], [-1.96, 5.66, 12.79], [0.0, 4.53, 13.45], [-1.96, 3.4, 14.94], [-1.96, 5.66, 16.43], [0.0, 4.53, 17.09], [-1.92, 5.63, 18.88], [0.0, 4.53, 19.57], [-2.16, 3.25, 21.03], [-2.0, -1.1, 22.52], [-0.0, 4.53, 22.54], [-3.93, 4.52, 44.9], [-0.95, 6.18, 45.1], [-0.97, 2.88, 45.1], [-3.98, 1.11, 45.11], [-0.0, 4.52, 43.77], [-4.95, -0.51, 42.4], [-4.93, 2.75, 42.39], [-1.89, 4.53, 42.39], [-1.96, 1.13, 42.31], [-0.0, 4.52, 39.53], [-2.9, 2.78, 39.47], [-2.92, -0.51, 39.47], [-0.07, 1.11, 39.47], [-1.96, 1.13, 38.12], [-1.02, -0.52, 36.78], [-1.01, 2.76, 36.78], [-3.86, 1.14, 36.78], [-3.93, 4.52, 36.72], [-1.96, 1.12, 33.92], [-4.86, -0.62, 33.86], [-4.88, 2.88, 33.86], [-2.03, 4.51, 33.86], [-3.93, 4.52, 32.52], [-2.98, 2.88, 31.17], [-2.97, -0.64, 31.17], [-5.82, -2.26, 31.17], [-0.0, 4.52, 31.11], [-3.93, 4.53, 28.34], [-0.95, 6.14, 28.28], [-0.93, 2.89, 28.28], [-4.01, 1.14, 28.28], [-0.0, 4.53, 26.88], [-4.91, -0.51, 25.53], [-4.95, 2.8, 25.54], [-1.91, 4.5, 25.54], [-1.96, 1.13, 25.93]], "largest_force_eV_per_A": 0.016}, "run_times": ["structure search with the learned potential PET-MAD and D3 (81 atoms): 145 s on 16 vCPUs (AMD EPYC).", "r²SCAN+rVV10 potentials and edges of a bulk crystal in our DFT code, 2 runs (5 to 9 atoms): 6 to 11 s each on 16 vCPUs (AMD EPYC).", "HSE06 band edges of a bulk crystal in our DFT code, 2 runs (5 to 9 atoms): 7 to 14 s each on 16 vCPUs (AMD EPYC).", "r²SCAN+rVV10 relaxation of a slab in our DFT code, 3 runs (36 to 81 atoms): 51 to 446 s each on 16 vCPUs (AMD EPYC).", "r²SCAN+rVV10 single point of a slab in our DFT code, 3 runs (36 to 81 atoms): 18 to 81 s each on 16 vCPUs (AMD EPYC)."]}